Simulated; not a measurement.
{"formula": "CaAu2F12", "space_group": "C2", "property": "Raman spectrum", "method": {"name": "harmonic modes at Γ, from force constants by displacements in r²SCAN+rVV10, and Born charges and Raman tensors by perturbation theory in r²SCAN, with Placzek's formula for a powder's areas at 532 nm and 300 K, off resonance", "program": "The DFT code, with our own scripts for the modes, their symmetries and their areas", "known_error": "In our tests on 40 insulators, half of 110 measured Raman lines were met within 1.4%, and nine in ten within 7%; the line of largest area was the one that is measured strongest in 8 of 10 crystals (whose spectra we took from memory), and no efficiency was set against a measured one."}, "notes": ["Strongest means of largest area. Widths aren't calculated, and a narrow line may stand taller.", "Only a few kinds of bond are examined in naming a mode's motion, so it may also stretch others.", "Polar modes are given at their transverse frequencies, with only the Raman area that is scattered within about 15 cm⁻¹ of those. Their longitudinal and oblique waves scatter at other frequencies, and are left out of the lines, the total and the shares.", "Stability away from Γ wasn't calculated.", "The values leave out spin–orbit coupling.", "The remaining notes are on the crystal's structure and ground state.", "In our tests on compounds of Rh, Ir, Pd, Pt or Au with oxygen or a halogen, the gap in r²SCAN+rVV10 was typically 30 to 50% narrower than HSE06's, which may itself be too wide."], "caution": "Some of these results are doubtful; see the notes after them.", "values": {"lines_allowed_by_symmetry": 42, "strongest_line_cm-1": 598, "strongest_line_percent_of_area": 28, "strongest_line_efficiency_1e-9_per_cm_per_sr": 340, "total_efficiency_1e-9_per_cm_per_sr": 1200, "lines": [{"frequency_cm-1": 45, "symmetry": "B", "area_percent_of_strongest": null, "kinetic_energy_and_motion": "Au 58%, F 42%; shifts AuF₆ groups"}, {"frequency_cm-1": 47, "symmetry": "A", "area_percent_of_strongest": null, "kinetic_energy_and_motion": "Au 56%, F 44%; shifts AuF₆ groups"}, {"frequency_cm-1": 69, "symmetry": "A", "area_percent_of_strongest": 22, "kinetic_energy_and_motion": "Au 55%, F 45%; shifts AuF₆ groups"}, {"frequency_cm-1": 75, "symmetry": "B", "area_percent_of_strongest": 1, "kinetic_energy_and_motion": "F 88%; turns AuF₆ groups"}, {"frequency_cm-1": 84, "symmetry": "B", "area_percent_of_strongest": "<1", "kinetic_energy_and_motion": "F 89%; turns AuF₆ groups"}, {"frequency_cm-1": 88, "symmetry": "A", "area_percent_of_strongest": "<1", "kinetic_energy_and_motion": "F 86%; turns AuF₆ groups"}, {"frequency_cm-1": 102, "symmetry": "A", "area_percent_of_strongest": "<1", "kinetic_energy_and_motion": "F 92%; turns AuF₆ groups"}, {"frequency_cm-1": 105, "symmetry": "B", "area_percent_of_strongest": "<1", "kinetic_energy_and_motion": "F 94%; turns AuF₆ groups"}, {"frequency_cm-1": 132, "symmetry": "A", "area_percent_of_strongest": 10, "kinetic_energy_and_motion": "F 89%; turns AuF₆ groups"}, {"frequency_cm-1": 179, "symmetry": "B", "area_percent_of_strongest": "<1", "kinetic_energy_and_motion": "F 54%, Ca 44%"}, {"frequency_cm-1": 180, "symmetry": "A", "area_percent_of_strongest": "<1", "kinetic_energy_and_motion": "F 50%, Ca 47%"}, {"frequency_cm-1": 192, "symmetry": "B", "area_percent_of_strongest": "<1", "kinetic_energy_and_motion": "F 78%, Ca 21%; bends AuF₆ groups"}, {"frequency_cm-1": 207, "symmetry": "B", "area_percent_of_strongest": 27, "kinetic_energy_and_motion": "F 98%; bends AuF₆ groups"}, {"frequency_cm-1": 212, "symmetry": "A", "area_percent_of_strongest": 21, "kinetic_energy_and_motion": "F 96%; bends AuF₆ groups"}, {"frequency_cm-1": 214, "symmetry": "B", "area_percent_of_strongest": 3, "kinetic_energy_and_motion": "F 91%; bends AuF₆ groups"}, {"frequency_cm-1": 220, "symmetry": "A", "area_percent_of_strongest": 8, "kinetic_energy_and_motion": "F 95%; bends AuF₆ groups"}, {"frequency_cm-1": 220, "symmetry": "B", "area_percent_of_strongest": 2, "kinetic_energy_and_motion": "F 90%; bends AuF₆ groups"}, {"frequency_cm-1": 229, "symmetry": "A", "area_percent_of_strongest": 15, "kinetic_energy_and_motion": "F 96%; bends AuF₆ groups"}, {"frequency_cm-1": 230, "symmetry": "B", "area_percent_of_strongest": "<1", "kinetic_energy_and_motion": "F 94%; bends AuF₆ groups"}, {"frequency_cm-1": 239, "symmetry": "A", "area_percent_of_strongest": 11, "kinetic_energy_and_motion": "F 98%; bends AuF₆ groups"}, {"frequency_cm-1": 245, "symmetry": "B", "area_percent_of_strongest": "<1", "kinetic_energy_and_motion": "F 80%; bends AuF₆ groups"}, {"frequency_cm-1": 245, "symmetry": "A", "area_percent_of_strongest": 2, "kinetic_energy_and_motion": "F 81%; bends AuF₆ groups"}, {"frequency_cm-1": 259, "symmetry": "B", "area_percent_of_strongest": "<1", "kinetic_energy_and_motion": "F 79%, Au 20%; bends AuF₆ groups"}, {"frequency_cm-1": 268, "symmetry": "A", "area_percent_of_strongest": 7, "kinetic_energy_and_motion": "F 86%; bends AuF₆ groups"}, {"frequency_cm-1": 286, "symmetry": "A", "area_percent_of_strongest": 2, "kinetic_energy_and_motion": "F 98%; bends AuF₆ groups"}, {"frequency_cm-1": 290, "symmetry": "B", "area_percent_of_strongest": 2, "kinetic_energy_and_motion": "F 87%; bends AuF₆ groups"}, {"frequency_cm-1": 292, "symmetry": "A", "area_percent_of_strongest": 2, "kinetic_energy_and_motion": "F 89%; bends AuF₆ groups"}, {"frequency_cm-1": 312, "symmetry": "A", "area_percent_of_strongest": "<1", "kinetic_energy_and_motion": "F 71%, Ca 21%; bends AuF₆ groups"}, {"frequency_cm-1": 315, "symmetry": "B", "area_percent_of_strongest": "<1", "kinetic_energy_and_motion": "F 70%, Ca 23%; bends AuF₆ groups"}, {"frequency_cm-1": 333, "symmetry": "B", "area_percent_of_strongest": "<1", "kinetic_energy_and_motion": "F 50%, Ca 48%"}, {"frequency_cm-1": 552, "symmetry": "A", "area_percent_of_strongest": 11, "kinetic_energy_and_motion": "F 94%; stretches Au–F antisymmetrically"}, {"frequency_cm-1": 553, "symmetry": "B", "area_percent_of_strongest": 13, "kinetic_energy_and_motion": "F 94%; stretches Au–F antisymmetrically"}, {"frequency_cm-1": 557, "symmetry": "B", "area_percent_of_strongest": 7, "kinetic_energy_and_motion": "F 95%; stretches Au–F antisymmetrically"}, {"frequency_cm-1": 557, "symmetry": "A", "area_percent_of_strongest": 9, "kinetic_energy_and_motion": "F 95%; stretches Au–F antisymmetrically"}, {"frequency_cm-1": 569, "symmetry": "B", "area_percent_of_strongest": "<1", "kinetic_energy_and_motion": "F 93%; stretches Au–F"}, {"frequency_cm-1": 598, "symmetry": "A", "area_percent_of_strongest": 100, "kinetic_energy_and_motion": "F 98%; stretches Au–F symmetrically"}, {"frequency_cm-1": 656, "symmetry": "B", "area_percent_of_strongest": 5, "kinetic_energy_and_motion": "F 88%; stretches Au–F"}, {"frequency_cm-1": 657, "symmetry": "B", "area_percent_of_strongest": 13, "kinetic_energy_and_motion": "F 89%; stretches Au–F antisymmetrically"}, {"frequency_cm-1": 657, "symmetry": "A", "area_percent_of_strongest": 3, "kinetic_energy_and_motion": "F 88%; stretches Au–F antisymmetrically"}, {"frequency_cm-1": 658, "symmetry": "A", "area_percent_of_strongest": 17, "kinetic_energy_and_motion": "F 89%; stretches Au–F antisymmetrically"}, {"frequency_cm-1": 658, "symmetry": "B", "area_percent_of_strongest": 2, "kinetic_energy_and_motion": "F 89%; stretches Au–F antisymmetrically"}, {"frequency_cm-1": 676, "symmetry": "A", "area_percent_of_strongest": 28, "kinetic_energy_and_motion": "F 85%, Au 15%; stretches Au–F antisymmetrically"}], "optical_modes_by_where_symmetry_allows_them": {"Raman and infrared": "21A + 21B"}, "mean_electronic_permittivity": 2.63}, "structure": {"cell": {"a": 5.104, "b": 8.717, "c": 9.591, "beta": 100.35}, "sites": [["Ca", "2a", 0, 0, 0], ["Au", "4c", 0.0849, 0.6629, 0.2642], ["F", "4c", 0.0921, 0.5033, 0.8614], ["F", "4c", 0.1221, 0.8126, 0.8616], ["F", "4c", 0.146, 0.1734, 0.8567], ["F", "4c", 0.1865, 0.6542, 0.6277], ["F", "4c", 0.2171, 0.0135, 0.6218], ["F", "4c", 0.2414, 0.32, 0.6213]], "relaxed_in": "r²SCAN+rVV10", "starting_structure": "a guess, made by putting other elements into another crystal's structure, and relaxing or resizing it with learned potentials"}, "ground_state": {"method": "r²SCAN+rVV10", "program": "dft", "energy_above_hull_meV_per_atom": 0, "magnetic_order": "none"}, "notes_on_the_results": {"notes": ["Its lines under 50 cm⁻¹ aren't counted among the strongest, in the shares or in the efficiencies. They lie close to the laser's own line, and their areas go nearly as the inverse square of an unsure frequency. As calculated, and in percent of the strongest line above 50 cm⁻¹, those areas are 5 at 45 and 4 at 47 cm⁻¹.", "In the vibration at 598 cm⁻¹, with the largest move of an atom taken as 0.1 Å, the first-order changes of length include +0.04 to +0.10 Å for Au–F (1.88 to 1.95 Å long, and changing most at 1.95) and −0.08 to −0.07 Å for Ca–F (2.26 Å long).", "For the three strongest lines above 50 cm⁻¹, the sites with at least 15% of the kinetic energy are: F3 (27%), F2 (26%) and F1 (26%) in the A line at 598 cm⁻¹; F5 (24%), F4 (24%), F6 (23%) and Au (15%) in the A line at 676 cm⁻¹; F4 (36%) and F5 (30%) in the B line at 207 cm⁻¹. An element's sites are numbered in the structure's order.", "With a least direct gap of only 2.48 eV in r²SCAN+rVV10, the Raman strengths are rough, and in our test a gap of 1.2 eV gave ZnO the wrong strongest line. They grow fast as a gap narrows, so any error in the gap shows in them, and a laser of 2.33 eV that is near the real gap, or above it, gives other strengths, by resonance.", "The remaining notes are on the crystal's structure and ground state.", "The crystal's relaxation began in space group P1 with 15 atoms in the primitive cell, and ended within 0.03 Å of the higher symmetry of space group C2.", "An estimate puts this formula's other structure higher. It rests on a stored DFT result in the DFT code's r²SCAN, shifted by a fit to the scale of the DFT code's r²SCAN+rVV10. Only the shift depends on a structure that a learned potential relaxed."]}, "run_times": {"this_property": ["r²SCAN+rVV10 finite-difference Γ-point phonons with their ground state (15 atoms, 96 k-points): 15 min on 16 vCPUs (Intel Xeon).", "r²SCAN DFPT permittivity and Born charges with their ground state (15 atoms, 96 k-points, further k-points of its own for the field's response): 52 s on 16 vCPUs (Intel Xeon).", "r²SCAN DFPT Raman tensors and χ⁽²⁾ with their ground state (15 atoms, 75 k-points, further k-points of its own for the field's response): 3.4 min on 16 vCPUs (Intel Xeon).", "Together these used 5.2 vCPU-hours."]}}